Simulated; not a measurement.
{"formula": "Fr2BiF6", "space_group": "P-3m1", "property": "Bader charges", "method": {"name": "r²SCAN, with Bader's analysis of the density", "program": "our DFT code", "known_error": "In our tests on over 100 crystals, our DFT code's and VASP's mean charges of an element differed by 0.01 e in the median, and by about 0.3 e at most, in perchlorates, where our DFT code's match a calculation with all the electrons."}, "notes": ["A Bader charge is not an oxidation state: in a salt it's usually smaller, and in an alloy it also counts how the atoms share the space.", "Our own script averages the atoms' charges, and gives any maximum of the density on a bond between two like atoms of a non-metal or metalloid to those atoms.", "The values leave out spin–orbit coupling.", "The remaining notes are on the crystal's structure and ground state.", "Nearly all the compounds of Fr from which the hull is built are copies of like elements' compounds, so a missing competing phase is likelier than usual.", "r²SCAN can choose the wrong magnetic order, or give one to a crystal that really has none."], "caution": "The crystal's structure or ground state is in some doubt; see the notes after the results.", "values": {"mean_charges_e": {"Fr": 0.95, "Bi": 2.51, "F": -0.74}, "mean_basin_volumes_Å3": {"Fr": 38.5, "Bi": 14.7, "F": 17.1}}, "structure": {"cell": {"a": 6.636, "c": 5.096}, "sites": [["Fr", "2d", "1/3", "2/3", 0.2974], ["Bi", "1a", 0, 0, 0], ["F", "6i", 0.1568, 0.8432, 0.7732]], "relaxed_in": "r²SCAN", "starting_structure": "a guess, made by putting other elements into another crystal's structure, with its cell estimated from like compounds, by learned potentials and a fit to DFT's volumes"}, "ground_state": {"method": "r²SCAN", "program": "our DFT code", "energy_above_hull_meV_per_atom": 12, "magnetic_order": "ferromagnetic", "kind_of_order_is_decided_in_this_method": false}, "notes_on_the_results": {"notes": ["The remaining notes are on the crystal's structure and ground state.", "The magnetic order is undecided, since a rougher run with opposed spins, which are slight within the atomic spheres, ended near or below parallel spins and wasn't followed up.", "In r²SCAN, a gap as narrow as this crystal's is often half the real one, or less.", "By the formula's charges, its Bi has a partly filled s shell, so in the real crystal those ions may split into two valences, and have no moments. In our tests the lowest forms of BaBiO₃, SrBiO₃ and BiO₂ had two Bi sites and no moments."]}, "run_times": {"this_property": ["Our DFT code, r²SCAN single point with Bader charges (9 atoms, 243 k-points, spin-polarised): 68 s on 4 vCPUs (Intel Xeon)."]}}